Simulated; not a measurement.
{"series": "Wet etching by HF with H₃PO₄, with 3 further water molecules: Si–OSiH₃, with F or CH₃ on the centre", "what_changes": "the number of CH₃ groups on the centre", "about": "These values are gathered from the members' own records, and the series may have further members that aren't given here. A pair of members is compared in the methods that have both. The methods disagree on it if two put it in opposite orders, each by more than any stated margin, and it's otherwise too close to tell if one is within that margin. Signs are counted likewise. A percentage is null where the mean size is within the margin. Agreement between methods doesn't show that they're right.", "quantities": [{"quantity": "the free-energy barrier at 25 °C, in kJ/mol, as the largest rise from the separate reactants, their complex or an intermediate", "methods_and_checks": ["Each cluster is a free molecule, whose name gives the bond that breaks after a dash, or as atoms 1 and 2 of its SMILES, and one step's rate isn't a film's etch rate. The functionals' values are def2-TZVPD single points by PySCF 2.15.1, in SMD water unless another continuum is named, on B3LYP-D4's structures, which a learned potential proposed, and with B3LYP-D4's vibrations. Any CCSD(T) is Psi4 1.11's DLPNO, with MP2's correction to the basis limit and ωB97M-V's solvation. The separate reactants are the cluster alone, and the etchant with its waters, each at 1 mol/L but for water, which is pure. Every method's barrier is along the path whose top is the lowest found by ωB97M-V, though it may start from a minimum beside that path, and every method's highest free energy is on that same path, which needn't be the lowest by the other methods. These calculations missed their check against measurements. ωB97M-V's barriers are 13 kJ/mol (17%) off on average for molecules in water, and order 49 of 53 clearly different pairs rightly, but its differences are about as far off as the measured ones are large. Against films' etch rates it's 27 kJ/mol (30%) off for Si, Ge and their compounds, and 44 (54%) too low for metals' oxides. It orders only 24 of 35 clear pairs of films rightly, and wrongly makes nitride faster than silica in dilute HF, and Ge slower than Si in H₂O₂.", "The etchant's parts start together, and the cost of bringing them together from a dilute bath is left out."], "members": [{"member": "SiF₃–OSiH₃", "note": "Associative. Its zero leaves out the coming together of HF and H₃PO₄ from a dilute bath, whose free energy is +3 kJ/mol by ωB97M-V at 1 mol/L, from three waters round each.", "ωB97M-V": 37.3, "PBE0-D3(BJ)": 40.8, "r²SCAN-D4": 37.1, "LC-ωPBE-D3(BJ)": 39.7, "ωB97M-V in C-PCM": 50.6}, {"member": "Si(CH₃)₃–OSiH₃", "note": "Direct. Its zero leaves out the coming together of HF and H₃PO₄ from a dilute bath, whose free energy is +3 kJ/mol by ωB97M-V at 1 mol/L, from three waters round each.", "ωB97M-V": 99.6, "PBE0-D3(BJ)": 100.1, "r²SCAN-D4": 93.8, "LC-ωPBE-D3(BJ)": 99.5, "ωB97M-V in C-PCM": 118.0}], "agreement": {"margin": 4.0, "all methods": {"on_each_member's_sign": {"agree": 2, "disagree": 0}, "on_each_pair's_order": {"agree": 1, "disagree": 0}}, "PBE0-D3(BJ) against ωB97M-V": {"on_each_member's_sign": {"agree": 2, "disagree": 0}, "on_each_pair's_order": {"agree": 1, "disagree": 0}, "mean_difference": 2.0, "mean_absolute_difference_as_percent_of_the_mean_size": 2.9, "mean_absolute_difference_in_changes_between_members_as_percent_of_their_mean_size": 4.8}, "r²SCAN-D4 against ωB97M-V": {"on_each_member's_sign": {"agree": 2, "disagree": 0}, "on_each_pair's_order": {"agree": 1, "disagree": 0}, "mean_difference": -3.0, "mean_absolute_difference_as_percent_of_the_mean_size": 4.4, "mean_absolute_difference_in_changes_between_members_as_percent_of_their_mean_size": 9.0}, "LC-ωPBE-D3(BJ) against ωB97M-V": {"on_each_member's_sign": {"agree": 2, "disagree": 0}, "on_each_pair's_order": {"agree": 1, "disagree": 0}, "mean_difference": 1.15, "mean_absolute_difference_as_percent_of_the_mean_size": 1.8, "mean_absolute_difference_in_changes_between_members_as_percent_of_their_mean_size": 4.0}, "ωB97M-V in C-PCM against ωB97M-V": {"on_each_member's_sign": {"agree": 2, "disagree": 0}, "on_each_pair's_order": {"agree": 1, "disagree": 0}, "mean_difference": 15.9, "mean_absolute_difference_as_percent_of_the_mean_size": 23.2, "mean_absolute_difference_in_changes_between_members_as_percent_of_their_mean_size": 8.2}}}, {"quantity": "the path's highest free energy above the separate reactants at 25 °C, in kJ/mol", "methods_and_checks": ["Each cluster is a free molecule, whose name gives the bond that breaks after a dash, or as atoms 1 and 2 of its SMILES, and one step's rate isn't a film's etch rate. The functionals' values are def2-TZVPD single points by PySCF 2.15.1, in SMD water unless another continuum is named, on B3LYP-D4's structures, which a learned potential proposed, and with B3LYP-D4's vibrations. Any CCSD(T) is Psi4 1.11's DLPNO, with MP2's correction to the basis limit and ωB97M-V's solvation. The separate reactants are the cluster alone, and the etchant with its waters, each at 1 mol/L but for water, which is pure. Every method's barrier is along the path whose top is the lowest found by ωB97M-V, though it may start from a minimum beside that path, and every method's highest free energy is on that same path, which needn't be the lowest by the other methods. These calculations missed their check against measurements. ωB97M-V's barriers are 13 kJ/mol (17%) off on average for molecules in water, and order 49 of 53 clearly different pairs rightly, but its differences are about as far off as the measured ones are large. Against films' etch rates it's 27 kJ/mol (30%) off for Si, Ge and their compounds, and 44 (54%) too low for metals' oxides. It orders only 24 of 35 clear pairs of films rightly, and wrongly makes nitride faster than silica in dilute HF, and Ge slower than Si in H₂O₂.", "The etchant's parts start together, and the cost of bringing them together from a dilute bath is left out."], "members": [{"member": "SiF₃–OSiH₃", "ωB97M-V": 37.3, "PBE0-D3(BJ)": 40.2, "r²SCAN-D4": 31.3, "LC-ωPBE-D3(BJ)": 38.0, "ωB97M-V in C-PCM": 50.6}, {"member": "Si(CH₃)₃–OSiH₃", "ωB97M-V": 99.6, "PBE0-D3(BJ)": 100.1, "r²SCAN-D4": 93.8, "LC-ωPBE-D3(BJ)": 99.5, "ωB97M-V in C-PCM": 118.0}], "agreement": {"margin": 4.0, "all methods": {"on_each_member's_sign": {"agree": 2, "disagree": 0}, "on_each_pair's_order": {"agree": 1, "disagree": 0}}, "PBE0-D3(BJ) against ωB97M-V": {"on_each_member's_sign": {"agree": 2, "disagree": 0}, "on_each_pair's_order": {"agree": 1, "disagree": 0}, "mean_difference": 1.7, "mean_absolute_difference_as_percent_of_the_mean_size": 2.5, "mean_absolute_difference_in_changes_between_members_as_percent_of_their_mean_size": 3.9}, "r²SCAN-D4 against ωB97M-V": {"on_each_member's_sign": {"agree": 2, "disagree": 0}, "on_each_pair's_order": {"agree": 1, "disagree": 0}, "mean_difference": -5.9, "mean_absolute_difference_as_percent_of_the_mean_size": 8.6, "mean_absolute_difference_in_changes_between_members_as_percent_of_their_mean_size": 0.3}, "LC-ωPBE-D3(BJ) against ωB97M-V": {"on_each_member's_sign": {"agree": 2, "disagree": 0}, "on_each_pair's_order": {"agree": 1, "disagree": 0}, "mean_difference": 0.3, "mean_absolute_difference_as_percent_of_the_mean_size": 0.6, "mean_absolute_difference_in_changes_between_members_as_percent_of_their_mean_size": 1.3}, "ωB97M-V in C-PCM against ωB97M-V": {"on_each_member's_sign": {"agree": 2, "disagree": 0}, "on_each_pair's_order": {"agree": 1, "disagree": 0}, "mean_difference": 15.9, "mean_absolute_difference_as_percent_of_the_mean_size": 23.2, "mean_absolute_difference_in_changes_between_members_as_percent_of_their_mean_size": 8.2}}}]}